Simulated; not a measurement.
{"formula": "FrCuThS3", "space_group": "Cmcm", "property": "effective masses", "method": {"name": "r²SCAN+rVV10 without spin–orbit coupling or phonons, as the bare bands' conductivity masses, averaged over each edge's carriers at 300 K", "program": "The DFT code and BoltzTraP2 26.3.1", "known_error": "We have no test on the bands of thorium, whose masses depend strongly on the functional."}, "notes": ["A carrier's mass is the harmonic mean over directions.", "The distance to the next band is the least at one k-point, among the states within 0.1 eV of the edge.", "In reality an actinide's 5f bands are much changed by spin–orbit coupling and by correlation, which are left out, so the figures for any edge that is made of them are only a rough guide.", "Coordinates of k are in the reciprocal axes of the conventional cell.", "The remaining notes are on the crystal's structure and ground state.", "Nearly all the compounds of Fr from which the hull is built are copies of like elements' compounds, so a missing competing phase is likelier than usual.", "r²SCAN+rVV10 puts Cu's and Ag's filled d levels too high, so such a compound's gap is typically 0.6 to 1.1 eV too narrow, and can close."], "values": {"electron_mass_mₑ": 1.0, "electron_masses_by_direction_mₑ": {"along a": 0.54, "along c": 1.7, "along b": 1.7}, "electron_density_of_states_mass_mₑ": 1.1, "effective_density_of_conduction_states_at_300_K_per_cm3": 3e+19, "conduction_bottom_at": "zone-boundary point k = (0, 1, 0)", "distance_to_the_next_conduction_band_eV": 0.17, "hole_mass_mₑ": 2.1, "hole_masses_by_direction_mₑ": {"along a": 1.1, "along c": 3.2, "along b": 5.3}, "hole_density_of_states_mass_mₑ": 4.0, "effective_density_of_valence_states_at_300_K_per_cm3": 2e+20, "valence_top_at": "near k = (0, 0.92, 0.25)", "distance_to_the_next_valence_band_eV": 0.0}, "structure": {"cell": {"a": 4.1, "b": 15.488, "c": 10.586}, "sites": [["Fr", "4c", 0, 0.2602, 0.25], ["Cu", "4c", 0, 0.5346, 0.25], ["Th", "4a", 0, 0, 0], ["S", "4c", 0, 0.9486, 0.25], ["S", "8f", 0, 0.386, 0.5644]], "relaxed_in": "r²SCAN+rVV10", "starting_structure": "a guess, made by putting other elements into another crystal's structure, with its cell estimated from like compounds, by learned potentials and a fit to DFT's volumes"}, "ground_state": {"method": "r²SCAN+rVV10", "program": "dft", "energy_above_hull_meV_per_atom": 0, "magnetic_order": "none"}, "run_times": {"this_property": ["r²SCAN+rVV10 single point with band energies, 6 runs (12 atoms, 48 k-points): from 23 s (bands at 42 k-points) to 91 s (bands at 252 k-points) on 16 vCPUs (Intel Xeon), summing to 4.8 min.", "r²SCAN+rVV10 single point with band energies (12 atoms, 48 k-points, bands at 1 k-point): 40 s on 4 vCPUs (Intel Xeon).", "BoltzTraP2, band interpolation and Boltzmann transport (12 atoms, 9 bands, 515 irreducible k-points): 16 s on 4 vCPUs (AMD EPYC).", "Together these used 80 vCPU-minutes."]}}